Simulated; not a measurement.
{"material": "R-3m Ti₅Al₂C₃(0001) on P4₂/mnm TiO₂(101)", "family": "metals on semiconductors and insulators", "design": {"substrate": "TiO2", "film": "Ti5Al2C3", "fit": 1}, "method": "One abrupt interface between two stoichiometric slabs in vacuum, at 0 K, with the film strained to the substrate. Indices are on the axes of each space group's standard setting. Each crystal was relaxed beforehand in r²SCAN+rVV10 in VASP. The learned potential PET-MAD ranked its faces and endings, and with D3 chose the arrangement, and but for magnetic metals and some other magnets set the film's thinning and inner displacements and each slab's far face, which DFT holds as they are. r²SCAN+rVV10 in our DFT code (PAW, 480 eV, dipole correction) relaxed up to 6 Å on each side of the interface, and the same atoms of each slab alone, for up to three pairs of endings. The values are those of the pair with the highest work of separation less the cost of its two cuts, which is the potential's less what the bare slabs gain in DFT. Band edges are those of the unstrained bulk crystals in HSE06, plus any spin–orbit shift from r²SCAN in VASP, lined up by the atoms' potentials in each slab's middle, and followed to the interface along any field there.", "check_against_measurements": {"summary": "The barriers were compared with published measurements on 249 pairs, whatever face was measured and with a pair's two barriers related by its measured gap, and were 0.45 eV off for electrons and 0.53 for holes (root mean square), with the largest misses on wide gaps. Their differences between two substrates under one metal beat predicting none, though for electrons only narrowly without the gaps of over 5 eV, but those between two metals on one substrate didn't: they were 0.44 eV off against 0.38, though 70% of those measured at 0.2 eV or more had the right sign. The works were compared with those of 62 pairs, mostly from liquid drops on ceramics or glass and then raised by 28% (the median by which the solid metals' calculated surface energies exceed their liquids' measured surface tensions), and were 0.76 J/m² too high on average, most of all on nitrides, SiC and diamond, and their differences were worse than predicting none (1.04 against 0.54 J/m²). The dipole is unchecked. Where two metals' barriers were calculated to differ by 0.65 eV or more, the measured difference was typically a third of that, so a ranking of metals is the calculation's, and may not hold in real contacts. The 25 electron barriers that were calculated at 0.6 eV or less, with 1.5 eV or more for holes, were 0.5 eV too low on average. About a fifth of the library was added after this comparison: most of its magnets, ordered alloys and semimetals, every crystal of over 24 atoms, and those with Pr, Nd or a noble gas. Eleven electron barriers with those metals, seven of them Cr's, were then 0.77 eV off, or 0.43 without Cr on BN, which was 2.2 eV too low. Three more were stopped unfinished.", "properties": {"electron barrier": {"bar": "missed, with an error in a change of substrate of 0.63 eV, against a bar of 0.40 and 1.31 for predicting no change", "least_change_taken_as_resolved": "0.65 eV"}, "hole barrier": {"bar": "missed, with an error in a change of substrate of 0.80 eV, against a bar of 0.40 and 1.71 for predicting no change", "least_change_taken_as_resolved": "0.8 eV"}}, "failed": {"a barrier's change between two metals on one substrate": "an error of 0.44 eV, against a bar of 0.40 and 0.38 for predicting no change", "work of separation": "an error in a change of 1.04 J/m², against a bar of 0.45 and 0.54 for predicting no change"}}, "known_limit": "Against measurements of liquid metals on crystals with a gap, this method's works of separation did worse than predicting no change. They are those of ideal, clean faces, and can be many times the measured ones, above all on diamond, SiC and nitrides.", "warnings": ["Nothing tests how far the two crystals would react in time, or whether this interface could be grown. Other faces, endings or oxygen contents can give very different values."], "caution": "Some of these results are doubtful; see the notes after them.", "substrate": {"formula": "TiO2", "space_group": "P4_2/mnm", "lattice_lengths_A": [4.587, 4.587, 2.957], "face": "(101)", "cells_in_the_ending": 1, "outer_planes_before_relaxing": "O₂, Ti₂ at 0.8 Å, O₂ at 1.5 Å, O₂ at 2.5 Å", "on_the_relaxed_bare_face": "each element's outermost atom lies at a depth of 0.0 Å for O and 0.8 Å for Ti", "hse06_gap_eV": 3.37, "r2scan_rvv10_gap_without_spin_orbit_coupling_eV": 2.21, "spin_orbit_coupling_included": false, "bare_ionisation_energy_eV": 7.54, "bare_electron_affinity_eV": 4.16}, "film": {"formula": "Ti5Al2C3", "space_group": "R-3m", "lattice_lengths_A": [3.061, 3.061, 48.44], "face": "(0001)", "cells_in_the_ending": 1, "outer_planes_before_relaxing": "Ti, C at 1.1 Å, Ti at 2.4 Å", "on_the_relaxed_bare_face": "each element's outermost atom lies at a depth of 0.0 Å for Ti, 1.0 Å for C and 6.9 Å for Al", "note": "The lattice lengths are the unstrained crystal's, and the bare levels the strained film's.", "bare_work_function_eV": 4.77}, "fit": "6 cells of Ti₅Al₂C₃(0001) on 2 of TiO₂(101), with [10-10] along [10-1], in 50.1 Å² and 156 atoms; the film is strained by +2.9% and −0.1% in the plane and −0.7% along its normal", "values": {"electron_barrier_eV": 0.42, "hole_barrier_eV": 2.95, "work_of_separation_J_per_m2": 3.5, "shortest_distance_across_A": 1.93, "interface_dipole_eV": 0.18}, "standard_errors": {"electron_barrier_eV": 0.2, "hole_barrier_eV": 0.2, "interface_dipole_eV": 0.2}, "definitions": {"electron_barrier_eV": "The substrate's conduction edge less the Fermi level.", "hole_barrier_eV": "The Fermi level less the substrate's valence edge.", "work_of_separation_J_per_m2": "The energy to part the interface into two relaxed slabs, with the film still strained.", "shortest_distance_across_A": "The shortest distance between an atom of the substrate and one of the film.", "interface_dipole_eV": "How far joining raises the film's levels against the substrate's, from where a common vacuum level puts them.", "standard_errors": "Rough allowances for tied endings, a field in a slab, charge in r²SCAN's bands or a semimetal's gap on the k-mesh. They aren't statistical, and leave out the method's own error."}, "search": ["the learned potential PET-MAD, with D3's dispersion, relaxed 48 placings of 3 pairs of endings, and has a work of separation of 3.94 J/m² for this one", "TiO₂ ends, before relaxing and in one cell of its face, in O₂, Ti₂ at 0.8 Å, O₂ at 1.5 Å, O₂ at 2.5 Å", "Ti₅Al₂C₃ ends, before relaxing and in one cell of its face, in Ti, C at 1.1 Å, Ti at 2.4 Å"], "other_endings": [], "bonding": "shortest distance across 1.93 Å (Ti–O, the film's atom first); contacts within 1.17 times their covalent radii and 0.7 Å of both atoms' shortest: Ti–O 18.0 per nm² at 1.93–2.37 Å", "structure": {"cell_A": [[0.0, 5.458, 0.0], [-9.175, 0.0, 0.0], [0.0, 0.0, 48.0]], "symbols": "O O Ti Ti O O O O Ti Ti O O O O Ti Ti O O O O Ti Ti O O O O Ti Ti O O O O Ti Ti O O O O Ti Ti O O O O Ti Ti O O O O Ti Ti O O O O Ti Ti O O O O Ti Ti O O O O Ti Ti O O O O Ti Ti O O O O Ti Ti O O O O Ti Ti O O O O Ti Ti O O Al Ti C Ti Al Ti C Ti C Ti Al Ti C Ti Al Ti C Ti C Ti Al Ti C Ti Al Ti C Ti C Ti Al Ti C Ti Al Ti C Ti C Ti Al Ti C Ti Al Ti C Ti C Ti Al Ti C Ti Al Ti C Ti C Ti", "substrate_atoms": 96, "positions_from_the_learned_potential_A": [[-3.26, 4.52, 6.75], [-3.63, 1.8, 6.75], [-4.36, 0.34, 7.56], [-2.52, 3.07, 7.56], [-1.39, 1.43, 8.2], [-0.9, 4.16, 8.2], [-3.22, 2.94, 9.23], [-3.66, 0.21, 9.23], [-4.69, 4.09, 9.91], [-2.19, 1.36, 9.91], [-1.38, 5.3, 10.7], [-0.91, 2.57, 10.7], [-3.18, 1.35, 11.67], [-3.7, 4.08, 11.67], [-4.59, 2.55, 12.44], [-2.29, 5.28, 12.44], [-1.4, 3.73, 13.19], [-0.9, 1.0, 13.19], [-3.19, 5.24, 14.17], [-3.69, 2.51, 14.17], [-4.59, 0.95, 14.92], [-2.29, 3.68, 14.92], [-1.4, 2.12, 15.68], [-0.9, 4.85, 15.68], [-3.19, 3.63, 16.65], [-3.69, 0.91, 16.65], [-4.59, 4.81, 17.41], [-2.29, 2.08, 17.41], [-1.4, 0.52, 18.16], [-0.9, 3.25, 18.16], [-3.19, 2.03, 19.14], [-3.69, 4.76, 19.14], [-4.59, 3.2, 19.89], [-2.29, 0.48, 19.89], [-1.39, 4.37, 20.69], [-0.92, 1.65, 20.67], [-3.25, 0.36, 21.65], [-3.68, 3.1, 21.67], [-4.58, 1.52, 22.36], [-2.31, 4.21, 22.32], [-1.32, 2.8, 23.19], [-1.03, 0.09, 23.14], [-3.14, 4.21, 24.21], [-3.59, 1.53, 24.1], [-4.33, 5.37, 24.88], [-2.27, 2.56, 24.98], [-1.0, 1.19, 25.96], [-0.86, 3.87, 25.68], [-7.84, 4.52, 6.75], [-8.21, 1.8, 6.75], [-8.95, 0.34, 7.56], [-7.11, 3.07, 7.56], [-5.98, 1.43, 8.2], [-5.49, 4.16, 8.2], [-7.81, 2.94, 9.23], [-8.25, 0.21, 9.23], [-0.11, 4.09, 9.91], [-6.77, 1.36, 9.91], [-5.97, 5.3, 10.7], [-5.5, 2.57, 10.7], [-7.77, 1.35, 11.67], [-8.28, 4.08, 11.67], [0.0, 2.55, 12.44], [-6.88, 5.28, 12.44], [-5.98, 3.73, 13.19], [-5.49, 1.0, 13.19], [-7.78, 5.24, 14.17], [-8.28, 2.51, 14.17], [0.0, 0.95, 14.92], [-6.88, 3.68, 14.92], [-5.98, 2.12, 15.68], [-5.49, 4.85, 15.68], [-7.78, 3.63, 16.65], [-8.28, 0.91, 16.65], [0.0, 4.81, 17.41], [-6.88, 2.08, 17.41], [-5.98, 0.52, 18.16], [-5.49, 3.25, 18.16], [-7.78, 2.03, 19.14], [-8.28, 4.76, 19.14], [0.0, 3.2, 19.89], [-6.88, 0.48, 19.89], [-5.93, 4.41, 20.75], [-5.51, 1.67, 20.7], [-7.79, 0.42, 21.66], [-8.24, 3.16, 21.68], [-0.03, 1.67, 22.32], [-6.84, 4.43, 22.37], [-5.9, 2.84, 23.25], [-5.55, 0.13, 23.37], [-7.82, 4.26, 24.26], [-8.3, 1.41, 24.08], [-0.21, 5.32, 24.7], [-7.09, 2.62, 24.6], [-6.95, 1.98, 26.34], [-5.51, 4.6, 26.24], [-3.99, 0.11, 41.25], [-2.47, 4.65, 39.03], [-2.47, 1.01, 37.88], [-4.0, 0.1, 36.75], [-2.47, 4.64, 34.51], [-4.0, 0.09, 32.24], [-2.47, 1.01, 31.19], [-2.48, 4.65, 29.9], [-3.99, 0.1, 28.64], [-2.45, 1.05, 27.52], [-7.05, 0.11, 41.25], [-5.53, 4.65, 39.03], [-5.53, 1.01, 37.88], [-7.06, 0.1, 36.75], [-5.53, 4.64, 34.51], [-7.06, 0.09, 32.24], [-5.53, 1.01, 31.19], [-5.53, 4.66, 29.92], [-7.08, 0.1, 28.6], [-5.57, 0.93, 27.53], [-5.52, 2.84, 41.25], [-4.0, 1.92, 39.03], [-4.0, 3.74, 37.88], [-5.53, 2.82, 36.75], [-4.0, 1.91, 34.51], [-5.53, 2.82, 32.24], [-4.0, 3.74, 31.19], [-3.99, 1.91, 29.88], [-5.5, 2.82, 28.64], [-4.03, 3.8, 27.57], [-0.93, 0.11, 41.25], [-8.59, 4.65, 39.03], [-8.59, 1.01, 37.88], [-0.94, 0.1, 36.75], [-8.59, 4.64, 34.51], [-0.94, 0.09, 32.24], [-8.59, 1.01, 31.18], [-8.57, 4.65, 29.88], [-0.93, 0.1, 28.61], [-8.6, 1.12, 27.53], [-8.58, 2.84, 41.25], [-7.06, 1.92, 39.03], [-7.06, 3.74, 37.88], [-8.59, 2.82, 36.75], [-7.06, 1.91, 34.51], [-8.59, 2.82, 32.24], [-7.06, 3.74, 31.19], [-7.06, 1.91, 29.91], [-8.59, 2.85, 28.58], [-6.9, 3.7, 27.56], [-2.46, 2.84, 41.25], [-0.94, 1.92, 39.03], [-0.94, 3.74, 37.88], [-2.47, 2.82, 36.75], [-0.94, 1.91, 34.51], [-2.47, 2.82, 32.24], [-0.94, 3.74, 31.18], [-0.94, 1.92, 29.9], [-2.48, 2.82, 28.64], [-0.99, 3.76, 27.59]], "relaxed_positions_A": [[-3.26, 4.52, 6.75], [-3.63, 1.8, 6.75], [-4.36, 0.34, 7.56], [-2.52, 3.07, 7.56], [-1.39, 1.43, 8.2], [-0.9, 4.16, 8.2], [-3.22, 2.94, 9.23], [-3.66, 0.21, 9.23], [-4.69, 4.09, 9.91], [-2.19, 1.36, 9.91], [-1.38, 5.3, 10.7], [-0.91, 2.57, 10.7], [-3.18, 1.35, 11.67], [-3.7, 4.08, 11.67], [-4.59, 2.55, 12.44], [-2.29, 5.28, 12.44], [-1.4, 3.73, 13.19], [-0.9, 1.0, 13.19], [-3.19, 5.24, 14.17], [-3.69, 2.51, 14.17], [-4.59, 0.95, 14.92], [-2.29, 3.68, 14.92], [-1.4, 2.12, 15.68], [-0.9, 4.85, 15.68], [-3.19, 3.63, 16.65], [-3.69, 0.91, 16.65], [-4.59, 4.81, 17.41], [-2.29, 2.08, 17.41], [-1.4, 0.52, 18.16], [-0.9, 3.25, 18.16], [-3.19, 2.03, 19.14], [-3.69, 4.76, 19.14], [-4.59, 3.2, 19.89], [-2.29, 0.48, 19.89], [-1.38, 4.38, 20.67], [-0.92, 1.66, 20.65], [-3.25, 0.38, 21.62], [-3.67, 3.12, 21.64], [-4.58, 1.54, 22.35], [-2.27, 4.22, 22.35], [-1.34, 2.79, 23.17], [-1.03, 0.1, 23.17], [-3.21, 4.21, 24.14], [-3.58, 1.51, 24.08], [-4.37, 5.39, 24.83], [-2.34, 2.63, 24.99], [-1.16, 1.29, 25.97], [-0.89, 3.89, 25.65], [-7.84, 4.52, 6.75], [-8.21, 1.8, 6.75], [-8.95, 0.34, 7.56], [-7.11, 3.07, 7.56], [-5.98, 1.43, 8.2], [-5.49, 4.16, 8.2], [-7.81, 2.94, 9.23], [-8.25, 0.21, 9.23], [-0.11, 4.09, 9.91], [-6.77, 1.36, 9.91], [-5.97, 5.3, 10.7], [-5.5, 2.57, 10.7], [-7.77, 1.35, 11.67], [-8.28, 4.08, 11.67], [0.0, 2.55, 12.44], [-6.88, 5.28, 12.44], [-5.98, 3.73, 13.19], [-5.49, 1.0, 13.19], [-7.78, 5.24, 14.17], [-8.28, 2.51, 14.17], [0.0, 0.95, 14.92], [-6.88, 3.68, 14.92], [-5.98, 2.12, 15.68], [-5.49, 4.85, 15.68], [-7.78, 3.63, 16.65], [-8.28, 0.91, 16.65], [0.0, 4.81, 17.41], [-6.88, 2.08, 17.41], [-5.98, 0.52, 18.16], [-5.49, 3.25, 18.16], [-7.78, 2.03, 19.14], [-8.28, 4.76, 19.14], [0.0, 3.2, 19.89], [-6.88, 0.48, 19.89], [-5.94, 4.41, 20.71], [-5.52, 1.67, 20.68], [-7.81, 0.41, 21.64], [-8.24, 3.14, 21.66], [-0.08, 1.61, 22.35], [-6.88, 4.39, 22.34], [-5.89, 2.84, 23.24], [-5.56, 0.13, 23.32], [-7.84, 4.29, 24.17], [-8.29, 1.47, 24.09], [-0.15, 5.33, 24.83], [-7.09, 2.67, 24.61], [-6.93, 2.11, 26.36], [-5.5, 4.77, 26.28], [-3.98, 0.25, 41.27], [-2.46, 4.78, 39.06], [-2.46, 1.14, 37.91], [-3.98, 0.23, 36.78], [-2.46, 4.77, 34.54], [-3.99, 0.23, 32.26], [-2.46, 1.14, 31.2], [-2.46, 4.78, 29.92], [-3.99, 0.21, 28.64], [-2.43, 1.14, 27.57], [-7.04, 0.25, 41.27], [-5.51, 4.78, 39.06], [-5.51, 1.14, 37.91], [-7.04, 0.23, 36.78], [-5.51, 4.77, 34.54], [-7.04, 0.23, 32.26], [-5.52, 1.14, 31.2], [-5.52, 4.78, 29.94], [-7.06, 0.24, 28.64], [-5.56, 1.06, 27.56], [-5.51, 2.97, 41.27], [-3.98, 2.05, 39.06], [-3.98, 3.87, 37.91], [-5.51, 2.96, 36.78], [-3.99, 2.04, 34.54], [-5.52, 2.95, 32.26], [-3.98, 3.87, 31.2], [-3.99, 2.04, 29.91], [-5.5, 2.95, 28.65], [-4.03, 3.9, 27.58], [-0.92, 0.25, 41.27], [-8.57, 4.78, 39.06], [-8.57, 1.14, 37.91], [-0.93, 0.23, 36.78], [-8.57, 4.77, 34.54], [-0.93, 0.23, 32.26], [-8.58, 1.14, 31.2], [-8.56, 4.79, 29.91], [-0.92, 0.22, 28.63], [-8.57, 1.18, 27.54], [-8.57, 2.97, 41.27], [-7.04, 2.05, 39.06], [-7.04, 3.87, 37.91], [-8.57, 2.96, 36.78], [-7.04, 2.04, 34.54], [-8.57, 2.95, 32.26], [-7.05, 3.87, 31.2], [-7.04, 2.05, 29.93], [-8.58, 2.97, 28.6], [-6.95, 3.85, 27.57], [-2.45, 2.97, 41.27], [-0.93, 2.05, 39.06], [-0.93, 3.87, 37.91], [-2.46, 2.96, 36.78], [-0.93, 2.04, 34.54], [-2.46, 2.95, 32.26], [-0.93, 3.87, 31.2], [-0.93, 2.05, 29.92], [-2.45, 2.94, 28.62], [-0.94, 3.9, 27.58]], "largest_force_eV_per_A": 0.092}, "notes_on_the_results": {"warnings": ["The Fermi level has reached r²SCAN's own conduction band, whose carriers hold it back, so the barriers are less sure. The edges are read just behind the relaxed atoms.", "The joined cell has rearranged, moving an atom of O in TiO₂ by 1.5 Å, and another search could end elsewhere.", "The crystals have begun to react or mix, and the values include that. These atoms have lost at least half of their shortest bonds to their own crystal, and are bonded to the other: 2 O of TiO₂ (from Ti to Ti)."]}, "run_times": ["structure search with the learned potential PET-MAD and D3 (156 atoms): 253 s on 16 vCPUs (AMD EPYC).", "r²SCAN+rVV10 potentials and edges of a bulk crystal in our DFT code (6 atoms): 4 s on 16 vCPUs (AMD EPYC).", "HSE06 band edges of a bulk crystal in our DFT code (6 atoms): 6 s on 16 vCPUs (AMD EPYC).", "r²SCAN+rVV10 relaxation of a slab in our DFT code, 3 runs (60 to 156 atoms): 105 to 1,931 s each on 16 vCPUs (Intel Xeon).", "r²SCAN+rVV10 single point of a slab in our DFT code, 3 runs (60 to 156 atoms): 66 to 836 s each on 16 vCPUs (Intel Xeon)."]}